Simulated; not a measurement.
{"formula": "LaAuGe2", "space_group": "Cmcm", "property": "orbital make-up of the electronic states", "method": {"name": "r²SCAN, with Löwdin's projections of the states", "program": "our DFT code", "known_error": "In our tests on 61 crystals, our DFT code and VASP agreed within 0.05 eV on a centre and 1 point on a share nine times in ten, but another choice of orbitals often changes a share by 10 to 60% of itself, and typically moves a centre by 0.1 eV, or by 0.3 for an early metal's d and 0.7 for a metal's p."}, "notes": ["Our DFT code projects the states on free atoms' orbitals, made orthogonal by Löwdin's method, and our own script averages over energy, so counts and shares are approximate.", "A shell's centre is the mean energy of the middle 80% of its filled states, over all its element's atoms, and its marks are the means around their 10% and 90% points. Its count includes its share of the bonds, so a formally empty shell has one too.", "Energies are from the Fermi level, and states are counted down to −12 eV, or −17 for La 5d, Ge 4s and Ge 4p. A shell may have gaps between its marks, so its centre is a mean and needn't be a level. Weight in a distant band can pull a mark far out, and the centre too.", "Densities of states are of both spins, and are converged to about 5%, except beside narrow peaks and in dips. Those at the Fermi level are averaged over about 0.1 eV, so beside a steep edge they take in its tail.", "The rest of the states lies in shells that aren't named, such as most elements' outer s, or in no orbital, as between the atoms. Most metals' empty p shells aren't projected on, so their neighbours' counts and shares take in part of that weight.", "The d shell of La is wide enough to take in part of the neighbours' states, so its weight in the filled states and at the Fermi level can be too high.", "The f shell of La is empty in the free atom, so its count is mixed in from other states, and its weight in the filled states and at the Fermi level depends much on the projection.", "These states are calculated without spin–orbit coupling, which would split Au 5d."], "values": {"filled_shells": {"La 5d": {"electrons_per_atom": 2.1, "centre_eV": -2.67, "lower_mark_eV": -8.3, "upper_mark_eV": -0.5}, "La 4f": {"electrons_per_atom": 0.2, "centre_eV": -1.77, "lower_mark_eV": -5.9, "upper_mark_eV": -0.2}, "Au 5d": {"electrons_per_atom": 9.5, "centre_eV": -5.7, "lower_mark_eV": -7.0, "upper_mark_eV": -3.9}, "Ge 4s": {"electrons_per_atom": 1.5, "centre_eV": -8.76, "lower_mark_eV": -11.1, "upper_mark_eV": -2.7}, "Ge 4p": {"electrons_per_atom": 2.8, "centre_eV": -3.43, "lower_mark_eV": -7.5, "upper_mark_eV": -0.9}}, "states_at_the_fermi_level_per_eV_per_atom": 0.3, "mean_states_per_eV_per_atom_in_ranges_from_the_fermi_level": {"−1.5 to 0 eV": 0.42, "−0.3 to 0 eV": 0.34, "0 to 0.3 eV": 0.29, "0 to 1.5 eV": 0.53}, "shares_at_the_fermi_level_percent": {"Ge 4p": 37, "La 5d": 34, "Ge 4s": 8, "La 4f": 7, "Au 5d": 7, "the rest": 7}, "states_at_the_fermi_level_per_eV_per_atom_of_its_element": {"La 5d": 0.41, "La 4f": 0.085, "Au 5d": 0.082, "Ge 4s": 0.047, "Ge 4p": 0.22}}, "structure": {"cell": {"a": 4.517, "b": 17.722, "c": 4.456}, "sites": [["La", "4c", 0, 0.1033, 0.25], ["Au", "4c", 0, 0.3259, 0.25], ["Ge", "4c", 0, 0.4676, 0.25], ["Ge", "4c", 0, 0.7522, 0.25]], "relaxed_in": "r²SCAN", "starting_structure": "a guess, made by putting other elements into another crystal's structure, and relaxing or resizing it with learned potentials"}, "ground_state": {"method": "r²SCAN", "program": "our DFT code", "energy_above_hull_meV_per_atom": 35, "magnetic_order": "none"}, "notes_on_the_results": {"notes": ["Within 1.5 eV of the Fermi level the density of states, per eV and atom and averaged over about 0.1 eV, is highest (1.46) at the upper end of that range. Within 1.5 eV of the Fermi level it is lowest (0.26) at +0.05 eV."]}, "run_times": {"this_property": ["Our DFT code, r²SCAN single point with density of states (8 atoms, 8×8×8 k-mesh, 15×15×15 k-mesh for the density of states): 38 s on 16 vCPUs (AMD EPYC)."]}}